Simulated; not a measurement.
{"formula": "Ra2AgF8", "space_group": "Immm", "property": "magnetic ground state among collinear orders", "method": {"name": "r²SCAN", "program": "dft", "known_error": "On insulators without a U in our tests, it told rightly whether a magnet has a net moment or is an antiferromagnet in 124 of 135, missed measured ordered moments by 0.4 μB on average, and gave an order to 9 of 22 that really have none."}, "notes": ["The moments are spins alone, and a site's is that within a sphere whose radius is about 0.4 of its atom's shortest bond.", "A label such as F1 counts that element's sites, in the structure's order.", "The values with spin–orbit coupling rest on a further run, with no atom moved and the spins started along c. All the others leave it out.", "Nearly all the compounds of Ra from which the hull is built are copies of like elements' compounds, so a missing competing phase is likelier than usual.", "Where the moments lie on non-metals, the gap in r²SCAN can be far narrower than a hybrid functional's."], "caution": "Some of these results are doubtful; see the notes after them.", "values": {"magnetic_order": "antiferromagnetic", "kind_of_order_is_decided_in_this_method": false, "net_moment_μB_per_formula_unit": 0.0, "site_moments_μB": {"F1": [0.47, -0.47]}, "with_spin_orbit": {"sizes_of_spin_moments_μB": {"F": {"from": 0.0, "to": 0.47}}}, "without_it_on_the_same_k_points": {"sizes_of_spin_moments_μB": {"F": {"from": 0.0, "to": 0.47}}}, "list_of_orders": [{"order": "the ground state's order (spins opposed in all of the F1–F1 pairs at 3.36 Å, none at 4.86 Å and 3/5 at 7.32 Å)", "energy_meV_per_magnetic_atom": -0.8}, {"order": "spins opposed in all of the F1–F1 pairs at 3.36 Å, all at 4.86 Å and 3/5 at 7.32 Å", "energy_meV_per_magnetic_atom": -0.8}, {"order": "parallel spins", "energy_meV_per_magnetic_atom": 0}, {"order": "spins opposed in none of the F1–F1 pairs at 3.36 Å, all at 4.86 Å and 2/5 at 7.32 Å", "energy_meV_per_magnetic_atom": 0.0}]}, "structure": {"cell": {"a": 4.859, "b": 5.335, "c": 13.745}, "sites": [["Ag", "2a", 0, 0, 0], ["Ra", "4i", 0, 0, 0.3282], ["F", "4h", 0, 0.3145, 0.5], ["F", "4j", 0.5, 0, 0.2253], ["F", "8l", 0, 0.2455, 0.1041]], "relaxed_in": "r²SCAN", "starting_structure": "a guess, made by putting other elements into another crystal's structure, with its cell estimated from like compounds, by learned potentials and a fit to DFT's volumes"}, "ground_state": {"method": "r²SCAN", "program": "dft", "energy_above_hull_meV_per_atom": 34}, "notes_on_the_results": {"notes": ["By their coarse meshes of k-points, the list's energies can be several meV off.", "The lowest orders that were compared lie within 1 meV per magnetic atom of each other, so in this method the crystal would order only below about 10 K, if at all, unless other pairs of spins couple more strongly.", "The magnetic order is undecided, since the lowest states are too close to rank with confidence. One of them has a net moment of 1.0 μB per formula unit, and the values are for another. Spins are parallel out to 1.98 Å, and opposed in all of the F1–F1 pairs at 3.36 Å and in none at 4.86 Å. The spins form (011) layers 1.9 to 3.1 Å apart, two up and two down.", "This is the lowest state found from 11 collinear starts. The list's distances and energies, per magnetic atom, are from rougher runs with fewer k-points, on the structure relaxed from parallel spins. With the full k-points, and relaxed only where that promised a gain, this state lies 0.8 meV per magnetic atom below parallel spins. Relaxing this order promised next to no gain, so its structure is the one to which the parallel start relaxed. The gap depends on the order: in r²SCAN and on the same k-points, another state, with a net moment of 1.0 μB per formula unit, has a gap that is 0.18 eV narrower. In the rougher runs, an opposed order at −0.8 meV per magnetic atom has a gap in r²SCAN that is 0.24 eV wider than parallel spins'. The list leaves out further states, from 0.0 up. The atoms that count as magnetic here are 1/4 of the F."]}}